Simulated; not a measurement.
{"material": "Pa-3 MgSe₂(100) on P-6m2 GaSe(0001)", "family": "junctions of semiconductors and insulators", "design": {"substrate": "GaSe", "film": "MgSe2", "fit": 1}, "method": "One abrupt interface between two stoichiometric slabs in vacuum, at 0 K, with the film strained to the substrate. Indices are on the axes of each space group's standard setting. Each crystal was relaxed beforehand in r²SCAN+rVV10 in VASP. The learned potential PET-MAD ranked its faces and endings, and with D3 chose the arrangement, and but for magnetic metals and some other magnets set the film's thinning and inner displacements and each slab's far face, which DFT holds as they are. r²SCAN+rVV10 in our DFT code (PAW, 480 eV, dipole correction) relaxed up to 6 Å on each side of the interface, and the same atoms of each slab alone, for up to three pairs of endings. The values are those of the pair with the highest work of separation less the cost of its two cuts, which is the potential's less what the bare slabs gain in DFT. Band edges are those of the unstrained bulk crystals in HSE06, plus any spin–orbit shift from r²SCAN in VASP, lined up by the atoms' potentials in each slab's middle, and followed to the interface along any field there.", "check_against_measurements": {"summary": "The valence offsets were compared with published measurements on 103 pairs, whatever face was measured, and the conduction offsets on 40, many of them derived from measured gaps. They were 0.91 and 0.93 eV off (root mean square). Half of the valence offsets were within 0.38 eV, but 19 missed by over 1 eV, and the worst by 3.9 eV. Sorted afterwards, those with a face that is said to be made neutral by a partly filled plane, or with a warning of a field, did no better than predicting no change, and those with a gap of over 6 eV were about 1.2 eV off. The work and the dipole are unchecked. About a fifth of the library was added after this comparison: most of its magnets, ordered alloys and semimetals, every crystal of over 24 atoms, and those with Pr, Nd or a noble gas.", "properties": {"valence offset": {"bar": "missed, with a mean error in a change of 0.92 eV, against a bar of 0.35 and 1.76 for predicting no change", "least_change_taken_as_resolved": "0.95 eV"}, "conduction offset": {"bar": "missed, with a mean error in a change of 0.70 eV, against a bar of 0.35 and 1.42 for predicting no change", "least_change_taken_as_resolved": "0.95 eV"}}}, "warnings": ["Nothing tests how far the two crystals would react in time, or whether this interface could be grown. Other faces, endings or oxygen contents can give very different values."], "substrate": {"formula": "GaSe", "space_group": "P-6m2", "lattice_lengths_A": [3.76, 3.76, 16.028], "face": "(0001)", "cells_in_the_ending": 1, "outer_planes_before_relaxing": "Se, Ga at 1.2 Å", "on_the_relaxed_bare_face": "each element's outermost atom lies at a depth of 0.0 Å for Se and 1.2 Å for Ga", "hse06_gap_eV": 1.78, "r2scan_rvv10_gap_without_spin_orbit_coupling_eV": 1.39, "spin_orbit_coupling_included": true, "bare_ionisation_energy_eV": 5.43, "bare_electron_affinity_eV": 3.65}, "film": {"formula": "MgSe2", "space_group": "Pa-3", "lattice_lengths_A": [6.441, 6.441, 6.441], "face": "(100)", "cells_in_the_ending": 1, "outer_planes_before_relaxing": "Se₂, Mg₂ at 0.7 Å, Se₂ at 1.4 Å", "on_the_relaxed_bare_face": "each element's outermost atom lies at a depth of 0.0 Å for Se and 0.9 Å for Mg", "note": "The lattice lengths are the unstrained crystal's, and the bare levels the strained film's.", "hse06_gap_eV": 2.67, "r2scan_rvv10_gap_without_spin_orbit_coupling_eV": 2.09, "spin_orbit_coupling_included": true, "bare_ionisation_energy_eV": 5.95, "bare_electron_affinity_eV": 3.28}, "fit": "3 cells of MgSe₂(100) on 10 of GaSe(0001), with [010] along [1-100], in 122.4 Å² and 268 atoms; the film is strained by +1.1% and −2.7% in the plane and +0.7% along its normal", "values": {"valence_offset_eV": -0.4, "conduction_offset_eV": 0.49, "work_of_separation_J_per_m2": 0.22, "shortest_distance_across_A": 3.37, "interface_dipole_eV": 0.11, "alignment": "straddling (type I), with the lower conduction edge in GaSe and the higher valence edge in GaSe"}, "standard_errors": {"valence_offset_eV": 0.01, "conduction_offset_eV": 0.01}, "definitions": {"valence_offset_eV": "The film's valence edge less the substrate's.", "conduction_offset_eV": "The film's conduction edge less the substrate's.", "work_of_separation_J_per_m2": "The energy to part the interface into two relaxed slabs, with the film still strained.", "shortest_distance_across_A": "The shortest distance between an atom of the substrate and one of the film.", "interface_dipole_eV": "How far joining raises the film's levels against the substrate's, from where a common vacuum level puts them.", "standard_errors": "Rough allowances for tied endings, a field in a slab, charge in r²SCAN's bands or a semimetal's gap on the k-mesh. They aren't statistical, and leave out the method's own error."}, "search": ["the learned potential PET-MAD, with D3's dispersion, relaxed 32 placings of 2 pairs of endings, and has a work of separation of 0.24 J/m² for this one", "GaSe ends, before relaxing and in one cell of its face, in Se, Ga at 1.2 Å", "MgSe₂ ends, before relaxing and in one cell of its face, in Se₂, Mg₂ at 0.7 Å, Se₂ at 1.4 Å"], "other_endings": ["in the same DFT with GaSe ending in another arrangement of the same planes, which ranks 0.00 J/m² behind: valence offset −0.42 eV, conduction offset +0.47 eV, dipole +0.12 eV and work of separation 0.22 J/m², with a bare ionisation energy of 5.41 eV for GaSe and Se–Se nearest across (its joined cell's furthest atom, of Mg, moved 0.26 Å)", "another pair of endings ties with the first, in this ranking or in the potential's alone, so its values could have come first"], "bonding": "shortest distance across 3.37 Å (Se–Se, the film's atom first); contacts within 1.17 times their covalent radii and 0.7 Å of both atoms' shortest: none", "structure": {"cell_A": [[0.0, 6.512, 0.0], [-18.799, 0.0, 0.0], [0.0, 0.0, 64.0]], "symbols": "Se Ga Ga Se Se Ga Ga Se Se Ga Ga Se Se Ga Ga Se Se Ga Ga Se Se Ga Ga Se Se Ga Ga Se Se Ga Ga Se Se Ga Ga Se Se Ga Ga Se Se Ga Ga Se Se Ga Ga Se Se Ga Ga Se Se Ga Ga Se Se Ga Ga Se Se Ga Ga Se Se Ga Ga Se Se Ga Ga Se Se Ga Ga Se Se Ga Ga Se Se Ga Ga Se Se Ga Ga Se Se Ga Ga Se Se Ga Ga Se Se Ga Ga Se Se Ga Ga Se Se Ga Ga Se Se Ga Ga Se Se Ga Ga Se Se Ga Ga Se Se Ga Ga Se Se Ga Ga Se Se Ga Ga Se Se Ga Ga Se Se Ga Ga Se Se Ga Ga Se Se Ga Ga Se Se Ga Ga Se Se Ga Ga Se Se Ga Ga Se Se Se Mg Mg Se Se Se Se Mg Mg Se Se Se Se Mg Mg Se Se Se Se Mg Mg Se Se Se Se Mg Mg Se Se Se Se Mg Mg Se Se Se Se Mg Mg Se Se Se Se Mg Mg Se Se Se Se Mg Mg Se Se Se Se Mg Mg Se Se Se Se Mg Mg Se Se Se Se Mg Mg Se Se Se Se Mg Mg Se Se Se Se Mg Mg Se Se Se Se Mg Mg Se Se Se Se Mg Mg Se Se Se Se Mg Mg Se Se Se Se Mg Mg Se Se", "substrate_atoms": 160, "positions_from_the_learned_potential_A": [[-13.16, 1.09, 7.15], [-15.04, 0.0, 8.31], [-15.04, 6.51, 10.75], [-13.16, 1.09, 11.91], [-15.04, 0.0, 15.18], [-15.04, 2.17, 16.33], [-15.04, 2.17, 18.76], [-15.04, 0.0, 19.92], [-13.16, 1.09, 23.19], [-15.04, 0.0, 24.35], [-15.04, 0.0, 26.78], [-13.16, 1.09, 27.94], [-15.04, 0.0, 31.2], [-15.04, 2.17, 32.36], [-15.03, 2.16, 34.79], [-15.04, 0.01, 35.99], [-15.04, 4.34, 7.15], [-16.92, 3.26, 8.31], [-16.92, 3.26, 10.75], [-15.04, 4.34, 11.91], [-16.92, 3.26, 15.18], [-16.92, 5.43, 16.33], [-16.92, 5.43, 18.76], [-16.92, 3.26, 19.92], [-15.04, 4.34, 23.19], [-16.92, 3.26, 24.35], [-16.92, 3.26, 26.78], [-15.04, 4.34, 27.94], [-16.92, 3.26, 31.2], [-16.92, 5.44, 32.36], [-16.92, 5.46, 34.8], [-16.91, 3.29, 35.9], [-9.4, 1.09, 7.15], [-11.28, 0.0, 8.31], [-11.28, 6.51, 10.75], [-9.4, 1.09, 11.91], [-11.28, 0.0, 15.18], [-11.28, 2.17, 16.33], [-11.28, 2.17, 18.76], [-11.28, 0.0, 19.92], [-9.4, 1.09, 23.19], [-11.28, 0.0, 24.35], [-11.28, 0.0, 26.78], [-9.4, 1.09, 27.94], [-11.28, 0.0, 31.2], [-11.28, 2.16, 32.36], [-11.27, 2.15, 34.8], [-11.27, 6.5, 35.99], [-11.28, 4.34, 7.15], [-13.16, 3.26, 8.31], [-13.16, 3.26, 10.75], [-11.28, 4.34, 11.91], [-13.16, 3.26, 15.18], [-13.16, 5.43, 16.33], [-13.16, 5.43, 18.76], [-13.16, 3.26, 19.92], [-11.28, 4.34, 23.19], [-13.16, 3.26, 24.35], [-13.16, 3.26, 26.78], [-11.28, 4.34, 27.94], [-13.16, 3.26, 31.2], [-13.16, 5.43, 32.37], [-13.16, 5.43, 34.82], [-13.15, 3.24, 35.93], [-5.64, 1.09, 7.15], [-7.52, 0.0, 8.31], [-7.52, 6.51, 10.75], [-5.64, 1.09, 11.91], [-7.52, 0.0, 15.18], [-7.52, 2.17, 16.33], [-7.52, 2.17, 18.76], [-7.52, 0.0, 19.92], [-5.64, 1.09, 23.19], [-7.52, 0.0, 24.35], [-7.52, 0.0, 26.78], [-5.64, 1.09, 27.94], [-7.52, 0.0, 31.2], [-7.52, 2.17, 32.36], [-7.52, 2.18, 34.79], [-7.52, 0.03, 35.99], [-7.52, 4.34, 7.15], [-9.4, 3.26, 8.31], [-9.4, 3.26, 10.75], [-7.52, 4.34, 11.91], [-9.4, 3.26, 15.18], [-9.4, 5.43, 16.33], [-9.4, 5.43, 18.76], [-9.4, 3.26, 19.92], [-7.52, 4.34, 23.19], [-9.4, 3.26, 24.35], [-9.4, 3.26, 26.78], [-7.52, 4.34, 27.94], [-9.4, 3.26, 31.2], [-9.4, 5.43, 32.37], [-9.39, 5.44, 34.81], [-9.4, 3.26, 35.94], [-1.88, 1.09, 7.15], [-3.76, 0.0, 8.31], [-3.76, 6.51, 10.75], [-1.88, 1.09, 11.91], [-3.76, 0.0, 15.18], [-3.76, 2.17, 16.33], [-3.76, 2.17, 18.76], [-3.76, 0.0, 19.92], [-1.88, 1.09, 23.19], [-3.76, 0.0, 24.35], [-3.76, 0.0, 26.78], [-1.88, 1.09, 27.94], [-3.76, 0.0, 31.2], [-3.76, 2.16, 32.36], [-3.77, 2.15, 34.8], [-3.76, 6.5, 36.0], [-3.76, 4.34, 7.15], [-5.64, 3.26, 8.31], [-5.64, 3.26, 10.75], [-3.76, 4.34, 11.91], [-5.64, 3.26, 15.18], [-5.64, 5.43, 16.33], [-5.64, 5.43, 18.76], [-5.64, 3.26, 19.92], [-3.76, 4.34, 23.19], [-5.64, 3.26, 24.35], [-5.64, 3.26, 26.78], [-3.76, 4.34, 27.94], [-5.64, 3.26, 31.2], [-5.64, 5.43, 32.37], [-5.64, 5.44, 34.81], [-5.64, 3.26, 35.94], [-16.92, 1.09, 7.15], [-0.0, 0.0, 8.31], [-18.8, 6.51, 10.75], [-16.92, 1.09, 11.91], [0.0, 0.0, 15.18], [0.0, 2.17, 16.33], [0.0, 2.17, 18.76], [0.0, 0.0, 19.92], [-16.92, 1.09, 23.19], [0.0, 0.0, 24.35], [0.0, 0.0, 26.78], [-16.92, 1.09, 27.94], [0.0, 0.0, 31.2], [-0.0, 2.17, 32.36], [-18.8, 2.16, 34.79], [-18.8, 0.01, 35.99], [-0.0, 4.34, 7.15], [-1.88, 3.26, 8.31], [-1.88, 3.26, 10.75], [-18.8, 4.34, 11.91], [-1.88, 3.26, 15.18], [-1.88, 5.43, 16.33], [-1.88, 5.43, 18.76], [-1.88, 3.26, 19.92], [-18.8, 4.34, 23.19], [-1.88, 3.26, 24.35], [-1.88, 3.26, 26.78], [-18.8, 4.34, 27.94], [-1.88, 3.26, 31.2], [-1.88, 5.43, 32.37], [-1.88, 5.43, 34.82], [-1.88, 3.23, 35.94], [-16.82, 5.64, 56.85], [-1.15, 0.97, 56.85], [-17.57, 1.55, 55.9], [-1.91, 5.06, 55.91], [-18.2, 4.23, 55.5], [-15.06, 2.37, 55.5], [-15.15, 5.65, 53.47], [-18.29, 0.95, 53.47], [-1.95, 1.71, 52.88], [-17.62, 4.9, 52.88], [-1.26, 4.23, 52.14], [-16.94, 2.38, 52.14], [-16.93, 5.63, 50.28], [-1.26, 0.98, 50.28], [-17.6, 1.68, 49.59], [-1.93, 4.93, 49.59], [-18.26, 4.23, 48.9], [-15.13, 2.38, 48.9], [-15.13, 5.63, 47.04], [-18.26, 0.98, 47.04], [-1.94, 1.68, 46.35], [-17.6, 4.94, 46.35], [-1.26, 4.23, 45.66], [-16.94, 2.38, 45.65], [-16.91, 5.63, 43.85], [-1.25, 0.97, 43.85], [-17.6, 1.64, 43.11], [-1.94, 4.97, 43.1], [-18.27, 4.21, 42.52], [-15.13, 2.39, 42.49], [-15.06, 5.65, 40.49], [-18.19, 0.94, 40.53], [-1.86, 1.79, 40.1], [-17.54, 4.79, 40.1], [-1.12, 4.23, 39.18], [-16.85, 2.34, 39.14], [-10.55, 5.64, 56.85], [-13.68, 0.97, 56.85], [-11.3, 1.55, 55.9], [-14.44, 5.06, 55.91], [-11.93, 4.23, 55.5], [-8.8, 2.37, 55.5], [-8.89, 5.65, 53.47], [-12.02, 0.95, 53.47], [-14.49, 1.71, 52.88], [-11.35, 4.9, 52.88], [-13.8, 4.23, 52.14], [-10.67, 2.38, 52.14], [-10.67, 5.63, 50.28], [-13.8, 0.98, 50.28], [-11.33, 1.68, 49.59], [-14.47, 4.93, 49.59], [-11.99, 4.23, 48.9], [-8.87, 2.38, 48.9], [-8.87, 5.63, 47.04], [-12.0, 0.98, 47.04], [-14.47, 1.68, 46.35], [-11.33, 4.94, 46.35], [-13.8, 4.23, 45.66], [-10.67, 2.38, 45.65], [-10.65, 5.63, 43.81], [-13.77, 0.97, 43.83], [-11.33, 1.64, 43.07], [-14.46, 4.96, 43.09], [-12.0, 4.21, 42.46], [-8.87, 2.38, 42.46], [-8.79, 5.62, 40.41], [-11.93, 0.96, 40.44], [-14.44, 1.81, 40.04], [-11.31, 4.79, 40.01], [-13.73, 4.25, 39.08], [-10.56, 2.35, 39.07], [-4.29, 5.64, 56.85], [-7.41, 0.97, 56.85], [-5.04, 1.55, 55.9], [-8.17, 5.06, 55.91], [-5.67, 4.23, 55.5], [-2.53, 2.37, 55.5], [-2.62, 5.65, 53.47], [-5.75, 0.95, 53.47], [-8.22, 1.71, 52.88], [-5.08, 4.9, 52.88], [-7.53, 4.23, 52.14], [-4.4, 2.38, 52.14], [-4.4, 5.63, 50.28], [-7.53, 0.98, 50.28], [-5.06, 1.68, 49.59], [-8.2, 4.93, 49.59], [-5.73, 4.23, 48.9], [-2.6, 2.38, 48.9], [-2.6, 5.63, 47.04], [-5.73, 0.98, 47.04], [-8.2, 1.68, 46.35], [-5.06, 4.94, 46.35], [-7.53, 4.23, 45.66], [-4.4, 2.38, 45.65], [-4.39, 5.64, 43.83], [-7.52, 0.97, 43.81], [-5.08, 1.64, 43.08], [-8.21, 4.96, 43.07], [-5.74, 4.21, 42.49], [-2.6, 2.39, 42.51], [-2.52, 5.64, 40.5], [-5.65, 0.96, 40.43], [-8.16, 1.8, 40.01], [-5.01, 4.8, 40.06], [-7.38, 4.22, 39.08], [-4.22, 2.38, 39.14]], "relaxed_positions_A": [[-13.16, 1.09, 7.15], [-15.04, 0.0, 8.31], [-15.04, 6.51, 10.75], [-13.16, 1.09, 11.91], [-15.04, 0.0, 15.18], [-15.04, 2.17, 16.33], [-15.04, 2.17, 18.76], [-15.04, 0.0, 19.92], [-13.16, 1.09, 23.19], [-15.04, 0.0, 24.35], [-15.04, 0.0, 26.78], [-13.16, 1.09, 27.94], [-15.04, 0.0, 31.2], [-15.04, 2.17, 32.35], [-15.03, 2.16, 34.78], [-15.04, 0.01, 35.97], [-15.04, 4.34, 7.15], [-16.92, 3.26, 8.31], [-16.92, 3.26, 10.75], [-15.04, 4.34, 11.91], [-16.92, 3.26, 15.18], [-16.92, 5.43, 16.33], [-16.92, 5.43, 18.76], [-16.92, 3.26, 19.92], [-15.04, 4.34, 23.19], [-16.92, 3.26, 24.35], [-16.92, 3.26, 26.78], [-15.04, 4.34, 27.94], [-16.92, 3.26, 31.2], [-16.92, 5.44, 32.35], [-16.92, 5.46, 34.78], [-16.91, 3.29, 35.9], [-9.4, 1.09, 7.15], [-11.28, 0.0, 8.31], [-11.28, 6.51, 10.75], [-9.4, 1.09, 11.91], [-11.28, 0.0, 15.18], [-11.28, 2.17, 16.33], [-11.28, 2.17, 18.76], [-11.28, 0.0, 19.92], [-9.4, 1.09, 23.19], [-11.28, 0.0, 24.35], [-11.28, 0.0, 26.78], [-9.4, 1.09, 27.94], [-11.28, 0.0, 31.2], [-11.28, 2.16, 32.36], [-11.26, 2.15, 34.79], [-11.28, 6.5, 35.98], [-11.28, 4.34, 7.15], [-13.16, 3.26, 8.31], [-13.16, 3.26, 10.75], [-11.28, 4.34, 11.91], [-13.16, 3.26, 15.18], [-13.16, 5.43, 16.33], [-13.16, 5.43, 18.76], [-13.16, 3.26, 19.92], [-11.28, 4.34, 23.19], [-13.16, 3.26, 24.35], [-13.16, 3.26, 26.78], [-11.28, 4.34, 27.94], [-13.16, 3.26, 31.2], [-13.16, 5.43, 32.37], [-13.16, 5.43, 34.81], [-13.14, 3.23, 35.92], [-5.64, 1.09, 7.15], [-7.52, 0.0, 8.31], [-7.52, 6.51, 10.75], [-5.64, 1.09, 11.91], [-7.52, 0.0, 15.18], [-7.52, 2.17, 16.33], [-7.52, 2.17, 18.76], [-7.52, 0.0, 19.92], [-5.64, 1.09, 23.19], [-7.52, 0.0, 24.35], [-7.52, 0.0, 26.78], [-5.64, 1.09, 27.94], [-7.52, 0.0, 31.2], [-7.52, 2.17, 32.35], [-7.52, 2.17, 34.78], [-7.52, 0.03, 35.97], [-7.52, 4.34, 7.15], [-9.4, 3.26, 8.31], [-9.4, 3.26, 10.75], [-7.52, 4.34, 11.91], [-9.4, 3.26, 15.18], [-9.4, 5.43, 16.33], [-9.4, 5.43, 18.76], [-9.4, 3.26, 19.92], [-7.52, 4.34, 23.19], [-9.4, 3.26, 24.35], [-9.4, 3.26, 26.78], [-7.52, 4.34, 27.94], [-9.4, 3.26, 31.2], [-9.4, 5.43, 32.36], [-9.39, 5.44, 34.8], [-9.4, 3.26, 35.93], [-1.88, 1.09, 7.15], [-3.76, 0.0, 8.31], [-3.76, 6.51, 10.75], [-1.88, 1.09, 11.91], [-3.76, 0.0, 15.18], [-3.76, 2.17, 16.33], [-3.76, 2.17, 18.76], [-3.76, 0.0, 19.92], [-1.88, 1.09, 23.19], [-3.76, 0.0, 24.35], [-3.76, 0.0, 26.78], [-1.88, 1.09, 27.94], [-3.76, 0.0, 31.2], [-3.76, 2.16, 32.36], [-3.77, 2.15, 34.79], [-3.76, 6.5, 35.98], [-3.76, 4.34, 7.15], [-5.64, 3.26, 8.31], [-5.64, 3.26, 10.75], [-3.76, 4.34, 11.91], [-5.64, 3.26, 15.18], [-5.64, 5.43, 16.33], [-5.64, 5.43, 18.76], [-5.64, 3.26, 19.92], [-3.76, 4.34, 23.19], [-5.64, 3.26, 24.35], [-5.64, 3.26, 26.78], [-3.76, 4.34, 27.94], [-5.64, 3.26, 31.2], [-5.64, 5.43, 32.36], [-5.65, 5.44, 34.8], [-5.65, 3.26, 35.93], [-16.92, 1.09, 7.15], [-0.0, 0.0, 8.31], [-18.8, 6.51, 10.75], [-16.92, 1.09, 11.91], [0.0, 0.0, 15.18], [0.0, 2.17, 16.33], [0.0, 2.17, 18.76], [0.0, 0.0, 19.92], [-16.92, 1.09, 23.19], [0.0, 0.0, 24.35], [0.0, 0.0, 26.78], [-16.92, 1.09, 27.94], [0.0, 0.0, 31.2], [0.0, 2.17, 32.35], [-18.8, 2.16, 34.78], [-18.8, 0.01, 35.97], [-0.0, 4.34, 7.15], [-1.88, 3.26, 8.31], [-1.88, 3.26, 10.75], [-18.8, 4.34, 11.91], [-1.88, 3.26, 15.18], [-1.88, 5.43, 16.33], [-1.88, 5.43, 18.76], [-1.88, 3.26, 19.92], [-18.8, 4.34, 23.19], [-1.88, 3.26, 24.35], [-1.88, 3.26, 26.78], [-18.8, 4.34, 27.94], [-1.88, 3.26, 31.2], [-1.88, 5.43, 32.37], [-1.88, 5.43, 34.81], [-1.89, 3.23, 35.92], [-16.83, 5.63, 56.88], [-1.15, 0.96, 56.88], [-17.58, 1.54, 55.93], [-1.91, 5.05, 55.94], [-18.21, 4.22, 55.53], [-15.07, 2.37, 55.53], [-15.16, 5.65, 53.5], [-18.29, 0.95, 53.5], [-1.96, 1.71, 52.91], [-17.62, 4.89, 52.91], [-1.27, 4.23, 52.17], [-16.94, 2.37, 52.17], [-16.94, 5.63, 50.31], [-1.27, 0.97, 50.31], [-17.6, 1.67, 49.62], [-1.94, 4.93, 49.62], [-18.27, 4.23, 48.93], [-15.14, 2.37, 48.93], [-15.14, 5.63, 47.07], [-18.27, 0.97, 47.07], [-1.94, 1.67, 46.38], [-17.6, 4.93, 46.38], [-1.27, 4.23, 45.69], [-16.94, 2.37, 45.68], [-16.92, 5.62, 43.86], [-1.26, 0.97, 43.87], [-17.6, 1.63, 43.13], [-1.94, 4.96, 43.12], [-18.26, 4.2, 42.53], [-15.13, 2.39, 42.5], [-15.06, 5.64, 40.51], [-18.19, 0.94, 40.55], [-1.85, 1.8, 40.09], [-17.53, 4.78, 40.09], [-1.12, 4.25, 39.17], [-16.85, 2.31, 39.14], [-10.56, 5.63, 56.88], [-13.69, 0.96, 56.88], [-11.31, 1.54, 55.93], [-14.45, 5.05, 55.94], [-11.94, 4.22, 55.53], [-8.81, 2.37, 55.53], [-8.89, 5.65, 53.5], [-12.03, 0.95, 53.5], [-14.49, 1.71, 52.91], [-11.36, 4.89, 52.91], [-13.8, 4.23, 52.17], [-10.68, 2.37, 52.17], [-10.68, 5.63, 50.31], [-13.8, 0.97, 50.31], [-11.34, 1.67, 49.62], [-14.47, 4.93, 49.62], [-12.0, 4.23, 48.93], [-8.87, 2.37, 48.93], [-8.87, 5.63, 47.07], [-12.0, 0.97, 47.07], [-14.47, 1.67, 46.38], [-11.34, 4.93, 46.38], [-13.8, 4.23, 45.69], [-10.68, 2.37, 45.68], [-10.66, 5.62, 43.82], [-13.78, 0.97, 43.85], [-11.34, 1.64, 43.08], [-14.46, 4.96, 43.11], [-11.99, 4.21, 42.47], [-8.86, 2.38, 42.46], [-8.79, 5.62, 40.42], [-11.93, 0.97, 40.45], [-14.43, 1.82, 40.04], [-11.3, 4.78, 39.99], [-13.74, 4.27, 39.08], [-10.57, 2.34, 39.05], [-4.29, 5.63, 56.88], [-7.42, 0.96, 56.88], [-5.04, 1.54, 55.93], [-8.18, 5.05, 55.94], [-5.67, 4.22, 55.53], [-2.54, 2.37, 55.53], [-2.63, 5.65, 53.5], [-5.76, 0.95, 53.5], [-8.23, 1.71, 52.91], [-5.09, 4.89, 52.91], [-7.54, 4.23, 52.17], [-4.41, 2.37, 52.17], [-4.41, 5.63, 50.31], [-7.54, 0.97, 50.31], [-5.07, 1.67, 49.62], [-8.21, 4.93, 49.62], [-5.74, 4.23, 48.93], [-2.61, 2.37, 48.93], [-2.61, 5.63, 47.07], [-5.74, 0.97, 47.07], [-8.21, 1.67, 46.38], [-5.07, 4.93, 46.38], [-7.54, 4.23, 45.69], [-4.41, 2.37, 45.68], [-4.4, 5.63, 43.84], [-7.53, 0.97, 43.83], [-5.08, 1.63, 43.09], [-8.21, 4.96, 43.08], [-5.73, 4.21, 42.49], [-2.6, 2.39, 42.52], [-2.52, 5.64, 40.51], [-5.65, 0.97, 40.45], [-8.15, 1.8, 40.0], [-5.0, 4.79, 40.04], [-7.38, 4.23, 39.07], [-4.22, 2.36, 39.14]], "largest_force_eV_per_A": 0.016}, "run_times": ["structure search with the learned potential PET-MAD and D3 (268 atoms): 473 s on 16 vCPUs (AMD EPYC).", "r²SCAN+rVV10 potentials and edges of a bulk crystal in our DFT code, 2 runs (8 to 12 atoms): 5 to 12 s each on 16 vCPUs (AMD EPYC, Intel Xeon).", "HSE06 band edges of a bulk crystal in our DFT code, 2 runs (8 to 12 atoms): 9 to 14 s each on 16 vCPUs (AMD EPYC).", "r²SCAN+rVV10 relaxation of a slab in our DFT code, 2 runs (268 atoms): 877 to 1,039 s each on 60 vCPUs (AMD EPYC, Intel Xeon).", "r²SCAN+rVV10 single point of a slab in our DFT code, 2 runs (268 atoms): 288 to 395 s each on 60 vCPUs (AMD EPYC, Intel Xeon).", "r²SCAN+rVV10 relaxation of a slab in our DFT code, 3 runs (108 to 160 atoms): 122 to 613 s each on 16 vCPUs (AMD EPYC).", "r²SCAN+rVV10 single point of a slab in our DFT code, 3 runs (108 to 160 atoms): 128 to 180 s each on 16 vCPUs (AMD EPYC)."]}